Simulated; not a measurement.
{"formula": "Y2Ir4GaSn3", "space_group": "P-4m2", "property": "orbital make-up of the electronic states", "method": {"name": "r²SCAN, with Löwdin's projections of the states", "program": "our DFT code", "known_error": "In our tests on 61 crystals, our DFT code and VASP agreed within 0.05 eV on a centre and 1 point on a share nine times in ten, but another choice of orbitals often changes a share by 10 to 60% of itself, and typically moves a centre by 0.1 eV, or by 0.3 for an early metal's d and 0.7 for a metal's p."}, "notes": ["Our DFT code projects the states on free atoms' orbitals, made orthogonal by Löwdin's method, and our own script averages over energy, so counts and shares are approximate.", "A shell's centre is the mean energy of the middle 80% of its filled states, over all its element's atoms, and its marks are the means around their 10% and 90% points. Its count includes its share of the bonds, so a formally empty shell has one too.", "Energies are from the Fermi level, and states are counted down to −12 eV, or −17 for Y 4d, Ga 4s, Ga 4p, Sn 5s and Sn 5p. A shell may have gaps between its marks, so its centre is a mean and needn't be a level. Weight in a distant band can pull a mark far out, and the centre too.", "Densities of states are of both spins, and are converged to about 5%, except beside narrow peaks and in dips. Those at the Fermi level are averaged over about 0.1 eV, so beside a steep edge they take in its tail.", "The rest of the states lies in shells that aren't named, such as most elements' outer s, or in no orbital, as between the atoms. Most metals' empty p shells aren't projected on, so their neighbours' counts and shares take in part of that weight.", "The d shell of Y is wide enough to take in part of the neighbours' states, so its weight in the filled states and at the Fermi level can be too high.", "These states are calculated without spin–orbit coupling, which would split Ir 5d and Sn 5p."], "structure": {"cell": {"a": 4.307, "c": 10.923}, "sites": [["Y", "2g", 0, 0.5, 0.2514], ["Ir", "1a", 0, 0, 0], ["Ir", "1b", 0.5, 0.5, 0], ["Ir", "2g", 0, 0.5, 0.6316], ["Ga", "1c", 0.5, 0.5, 0.5], ["Sn", "1d", 0, 0, 0.5], ["Sn", "2g", 0, 0.5, 0.8655]], "relaxed_in": "r²SCAN", "starting_structure": "a guess, made by putting other elements into a known structure and scaling its cell"}, "values": {"filled_shells": {"Y 4d": {"electrons_per_atom": 1.9, "centre_eV": -2.56, "lower_mark_eV": -7.0, "upper_mark_eV": -0.3}, "Ir 5d": {"electrons_per_atom": 8.2, "centre_eV": -2.66, "lower_mark_eV": -4.7, "upper_mark_eV": -1.1}, "Ga 4s": {"electrons_per_atom": 1.2, "centre_eV": -6.89, "lower_mark_eV": -9.8, "upper_mark_eV": -2.8}, "Ga 4p": {"electrons_per_atom": 2.2, "centre_eV": -3.67, "lower_mark_eV": -8.3, "upper_mark_eV": -0.5}, "Sn 5s": {"electrons_per_atom": 1.3, "centre_eV": -8.4, "lower_mark_eV": -10.0, "upper_mark_eV": -3.6}, "Sn 5p": {"electrons_per_atom": 2.7, "centre_eV": -3.77, "lower_mark_eV": -6.2, "upper_mark_eV": -0.9}}, "states_at_the_fermi_level_per_eV_per_atom": 0.62, "mean_states_per_eV_per_atom_in_ranges_from_the_fermi_level": {"−1.5 to 0 eV": 0.58, "−0.3 to 0 eV": 0.62, "0 to 0.3 eV": 0.53, "0 to 1.5 eV": 0.47}, "shares_at_the_fermi_level_percent": {"Ir 5d": 34, "Y 4d": 28, "Sn 5p": 19, "Ga 4p": 10, "Sn 5s": 2, "Ga 4s": 1, "the rest": 7}, "states_at_the_fermi_level_per_eV_per_atom_of_its_element": {"Y 4d": 0.86, "Ir 5d": 0.53, "Ga 4s": 0.04, "Ga 4p": 0.61, "Sn 5s": 0.038, "Sn 5p": 0.4}}, "ground_state": {"method": "r²SCAN", "program": "our DFT code", "energy_above_hull_meV_per_atom": 104, "magnetic_order": "none"}, "notes_on_the_results": {"notes": ["Within 1.5 eV of the Fermi level the density of states, per eV and atom and averaged over about 0.1 eV, is highest (0.89) at the lower end of that range. Within 1.5 eV of the Fermi level it is lowest (0.35) at +0.45 eV."]}, "run_times": {"this_property": ["Our DFT code, r²SCAN single point with density of states (10 atoms, 256 k-points, 1,350-point k-mesh for the density of states): 27 s on 16 vCPUs (AMD EPYC)."]}}